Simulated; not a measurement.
{"material": "I4/mcm Ta₂Ni(211) on Pnma SnSe(100)", "family": "metals on semiconductors and insulators", "design": {"substrate": "SnSe", "film": "Ta2Ni", "fit": 1}, "method": "One abrupt interface between two stoichiometric slabs in vacuum, at 0 K, with the film strained to the substrate. Indices are on the axes of each space group's standard setting. Each crystal was relaxed beforehand in r²SCAN+rVV10 in VASP. The learned potential PET-MAD ranked its faces and endings, and with D3 chose the arrangement, and but for magnetic metals and some other magnets set the film's thinning and inner displacements and each slab's far face, which DFT holds as they are. r²SCAN+rVV10 in our DFT code (PAW, 480 eV, dipole correction) relaxed up to 6 Å on each side of the interface, and the same atoms of each slab alone, for up to three pairs of endings. The values are those of the pair with the highest work of separation less the cost of its two cuts, which is the potential's less what the bare slabs gain in DFT. Band edges are those of the unstrained bulk crystals in HSE06, plus any spin–orbit shift from r²SCAN in VASP, lined up by the atoms' potentials in each slab's middle, and followed to the interface along any field there.", "check_against_measurements": {"summary": "The barriers were compared with published measurements on 249 pairs, whatever face was measured and with a pair's two barriers related by its measured gap, and were 0.45 eV off for electrons and 0.53 for holes (root mean square), with the largest misses on wide gaps. Their differences between two substrates under one metal beat predicting none, though for electrons only narrowly without the gaps of over 5 eV, but those between two metals on one substrate didn't: they were 0.44 eV off against 0.38, though 70% of those measured at 0.2 eV or more had the right sign. The works were compared with those of 62 pairs, mostly from liquid drops on ceramics or glass and then raised by 28% (the median by which the solid metals' calculated surface energies exceed their liquids' measured surface tensions), and were 0.76 J/m² too high on average, most of all on nitrides, SiC and diamond, and their differences were worse than predicting none (1.04 against 0.54 J/m²). The dipole is unchecked. Where two metals' barriers were calculated to differ by 0.65 eV or more, the measured difference was typically a third of that, so a ranking of metals is the calculation's, and may not hold in real contacts. The 25 electron barriers that were calculated at 0.6 eV or less, with 1.5 eV or more for holes, were 0.5 eV too low on average. About a fifth of the library was added after this comparison: most of its magnets, ordered alloys and semimetals, every crystal of over 24 atoms, and those with Pr, Nd or a noble gas. Eleven electron barriers with those metals, seven of them Cr's, were then 0.77 eV off, or 0.43 without Cr on BN, which was 2.2 eV too low. Three more were stopped unfinished.", "properties": {"electron barrier": {"bar": "missed, with an error in a change of substrate of 0.63 eV, against a bar of 0.40 and 1.31 for predicting no change", "least_change_taken_as_resolved": "0.65 eV"}, "hole barrier": {"bar": "missed, with an error in a change of substrate of 0.80 eV, against a bar of 0.40 and 1.71 for predicting no change", "least_change_taken_as_resolved": "0.8 eV"}}, "failed": {"a barrier's change between two metals on one substrate": "an error of 0.44 eV, against a bar of 0.40 and 0.38 for predicting no change", "work of separation": "an error in a change of 1.04 J/m², against a bar of 0.45 and 0.54 for predicting no change"}}, "known_limit": "Against measurements of liquid metals on crystals with a gap, this method's works of separation did worse than predicting no change. They are those of ideal, clean faces, and can be many times the measured ones, above all on diamond, SiC and nitrides.", "warnings": ["Nothing tests how far the two crystals would react in time, or whether this interface could be grown. Other faces, endings or oxygen contents can give very different values."], "caution": "Some of these results are doubtful; see the notes after them.", "substrate": {"formula": "SnSe", "space_group": "Pnma", "lattice_lengths_A": [11.486, 4.112, 4.608], "face": "(100)", "cells_in_the_ending": 1, "outer_planes_before_relaxing": "Sn, Se at 0.3 Å, Se at 2.7 Å", "on_the_relaxed_bare_face": "each element's outermost atom lies at a depth of 0.0 Å for Sn and 0.3 Å for Se", "hse06_gap_eV": 0.98, "r2scan_rvv10_gap_without_spin_orbit_coupling_eV": 0.84, "spin_orbit_coupling_included": true, "bare_ionisation_energy_eV": 4.73, "bare_electron_affinity_eV": 3.74}, "film": {"formula": "Ta2Ni", "space_group": "I4/mcm", "lattice_lengths_A": [6.167, 6.167, 4.831], "face": "(211)", "cells_in_the_ending": 1, "outer_planes_before_relaxing": "TaNi, Ta₂ at 0.6 Å, TaNi at 1.1 Å, TaNi at 2.5 Å", "on_the_relaxed_bare_face": "each element's outermost atom lies at a depth of 0.0 Å for Ni and 0.4 Å for Ta", "note": "The lattice lengths are the unstrained crystal's, and the bare levels the strained film's.", "bare_work_function_eV": 4.55}, "fit": "2 cells of Ta₂Ni(211) on 4 of SnSe(100), with [11-3] along [010], in 75.8 Å² and 124 atoms; the film is strained by +1.7% and −2.8% in the plane and +0.4% along its normal", "values": {"electron_barrier_eV": 0.07, "hole_barrier_eV": 0.91, "work_of_separation_J_per_m2": 2.46, "shortest_distance_across_A": 2.3, "interface_dipole_eV": 0.73}, "standard_errors": {"work_of_separation_J_per_m2": 0.08, "electron_barrier_eV": 0.25, "hole_barrier_eV": 0.25, "interface_dipole_eV": 0.34, "shortest_distance_across_A": 0.12}, "definitions": {"electron_barrier_eV": "The substrate's conduction edge less the Fermi level.", "hole_barrier_eV": "The Fermi level less the substrate's valence edge.", "work_of_separation_J_per_m2": "The energy to part the interface into two relaxed slabs, with the film still strained.", "shortest_distance_across_A": "The shortest distance between an atom of the substrate and one of the film.", "interface_dipole_eV": "How far joining raises the film's levels against the substrate's, from where a common vacuum level puts them.", "standard_errors": "Rough allowances for tied endings, a field in a slab, charge in r²SCAN's bands or a semimetal's gap on the k-mesh. They aren't statistical, and leave out the method's own error."}, "search": ["the learned potential PET-MAD, with D3's dispersion, relaxed 48 placings of 3 pairs of endings, and has a work of separation of 2.64 J/m² for this one", "SnSe ends, before relaxing and in one cell of its face, in Sn, Se at 0.3 Å, Se at 2.7 Å", "Ta₂Ni ends, before relaxing and in one cell of its face, in TaNi, Ta₂ at 0.6 Å, TaNi at 1.1 Å, TaNi at 2.5 Å"], "other_endings": ["in the same DFT with Ta₂Ni ending in Ta, Ta₂ at 0.4 Å, TaNi at 0.9 Å, TaNi at 2.3 Å, which ranks 0.03 J/m² behind: electron barrier 0.37 eV, hole barrier 0.61 eV, dipole +0.19 eV and work of separation 2.62 J/m², with a bare work function of 4.31 eV for Ta₂Ni and Ta–Se nearest across (its joined cell's furthest atom, of Se, moved 2.34 Å; less sure, for a rearranged joined cell)", "in the same DFT with Ta₂Ni ending in Ni, TaNi at 1.3 Å, Ta₂ at 1.8 Å, TaNi at 2.3 Å, which ranks 0.42 J/m² behind: electron barrier 0.16 eV, hole barrier 0.82 eV, dipole +0.40 eV and work of separation 2.26 J/m², with a bare work function of 4.30 eV for Ta₂Ni and Ni–Se nearest across (its joined cell's furthest atom, of Se, moved 1.34 Å; less sure, for a rearranged joined cell)", "another pair of endings ties with the first, in this ranking or in the potential's alone, so its values could have come first"], "bonding": "shortest distance across 2.30 Å (Ni–Se, the film's atom first); contacts within 1.17 times their covalent radii and 0.7 Å of both atoms' shortest: Ni–Se 6.6 per nm² at 2.30–2.53 Å, Ta–Se 13.2 per nm² at 2.56–2.86 Å, Ni–Sn 4.0 per nm² at 2.62–2.67 Å, Ta–Sn 10.6 per nm² at 2.74–3.42 Å", "structure": {"cell_A": [[-8.224, 0.0, 0.0], [-4.112, -9.216, 0.0], [0.0, 0.0, 48.0]], "symbols": "Sn Se Se Sn Sn Se Se Sn Sn Se Se Sn Sn Se Se Sn Sn Se Se Sn Sn Se Se Sn Sn Se Se Sn Sn Se Se Sn Sn Se Se Sn Sn Se Se Sn Sn Se Se Sn Sn Se Se Sn Sn Se Se Sn Sn Se Se Sn Sn Se Se Sn Sn Se Se Sn Ni Ta Ta Ta Ta Ni Ni Ta Ta Ta Ta Ni Ni Ta Ta Ta Ta Ni Ni Ta Ta Ta Ta Ni Ni Ta Ta Ta Ta Ni Ni Ta Ta Ta Ta Ni Ni Ta Ta Ta Ta Ni Ni Ta Ta Ta Ta Ni Ni Ta Ta Ta Ta Ni Ni Ta Ta Ta Ta Ni", "substrate_atoms": 64, "positions_from_the_learned_potential_A": [[-5.16, -0.48, 7.41], [-7.21, -2.34, 7.72], [-5.16, -0.03, 10.12], [-7.21, -2.8, 10.42], [-5.14, -1.74, 13.18], [-7.2, -4.52, 13.51], [-5.14, -2.22, 15.9], [-7.2, -4.04, 16.24], [-5.14, -0.56, 18.92], [-7.2, -2.39, 19.26], [-5.14, -0.09, 21.65], [-7.2, -2.87, 21.98], [-5.09, -1.15, 24.27], [-7.11, -4.53, 25.02], [-2.48, -3.9, 28.59], [-5.08, -3.27, 26.45], [-1.04, -0.48, 7.41], [-3.1, -2.34, 7.72], [-1.05, -0.03, 10.12], [-3.1, -2.8, 10.42], [-1.03, -1.74, 13.18], [-3.08, -4.52, 13.51], [-1.03, -2.22, 15.9], [-3.08, -4.04, 16.24], [-1.03, -0.56, 18.92], [-3.08, -2.39, 19.26], [-1.03, -0.09, 21.65], [-3.08, -2.87, 21.98], [-0.94, -1.43, 25.23], [-3.13, -4.57, 24.98], [-6.66, -4.22, 28.68], [-9.38, -6.85, 27.91], [-5.16, -5.09, 7.41], [-7.21, -6.95, 7.72], [-5.16, -4.64, 10.12], [-7.21, -7.41, 10.42], [-5.14, -6.35, 13.18], [-7.2, -9.13, 13.51], [-5.14, -6.82, 15.9], [-7.2, -8.65, 16.24], [-5.14, -5.17, 18.92], [-7.2, -7.0, 19.26], [-5.14, -4.7, 21.65], [-7.2, -7.48, 21.98], [-5.16, -6.22, 24.18], [-7.16, -8.86, 25.07], [-3.81, -6.79, 28.52], [-0.59, -1.19, 28.29], [-9.27, -5.09, 7.41], [-3.1, -6.95, 7.72], [-9.27, -4.64, 10.12], [-11.33, -7.41, 10.42], [-9.25, -6.35, 13.18], [-11.31, -9.13, 13.51], [-9.25, -6.82, 15.9], [-11.31, -8.65, 16.24], [-9.25, -5.17, 18.92], [-11.31, -7.0, 19.26], [-9.25, -4.7, 21.65], [-11.31, -7.48, 21.98], [-9.25, -6.4, 24.96], [-11.24, -8.83, 25.06], [-6.68, -7.54, 28.31], [-4.71, -0.68, 28.42], [-6.48, -7.77, 40.59], [-8.42, -3.97, 40.2], [-0.86, -0.62, 39.92], [-5.8, -5.24, 39.88], [-8.49, -6.64, 39.54], [-2.28, -2.72, 39.54], [-8.53, -2.45, 38.2], [-6.43, -7.81, 38.02], [-7.1, -4.6, 37.64], [-9.93, -4.54, 37.58], [-4.42, -5.89, 37.26], [-8.54, -6.7, 37.01], [-6.51, -6.37, 35.82], [-8.56, -2.53, 35.61], [-3.06, -3.89, 35.29], [-5.88, -3.86, 35.19], [-8.59, -5.22, 34.85], [-4.48, -6.0, 34.63], [-8.61, -1.06, 33.51], [-6.56, -6.44, 33.2], [-7.2, -3.22, 32.87], [-1.82, -3.17, 32.82], [-4.52, -4.54, 32.41], [-8.62, -5.32, 32.24], [-6.57, -5.04, 30.97], [-8.69, -1.13, 31.04], [-5.28, -7.23, 30.56], [-8.13, -7.13, 30.46], [-8.69, -3.81, 30.24], [-4.52, -4.67, 29.65], [-4.43, -3.17, 40.59], [-10.48, -8.57, 40.2], [-2.91, -5.23, 39.92], [-3.75, -0.63, 39.88], [-6.43, -2.03, 39.54], [-4.34, -7.33, 39.54], [-10.58, -7.06, 38.2], [-4.37, -3.2, 38.02], [-9.16, -9.21, 37.64], [-11.99, -9.15, 37.58], [-2.37, -1.28, 37.26], [-6.48, -2.09, 37.01], [-4.45, -1.76, 35.82], [-10.62, -7.14, 35.61], [-5.12, -8.5, 35.29], [-7.93, -8.47, 35.19], [-6.52, -0.6, 34.88], [-2.43, -1.4, 34.66], [-10.68, -5.67, 33.41], [-4.5, -1.86, 33.22], [-9.29, -7.8, 32.91], [-3.88, -7.77, 32.81], [-6.62, -9.14, 32.49], [-6.57, -0.69, 32.3], [-4.57, -0.36, 31.05], [-10.72, -5.72, 30.78], [-3.17, -2.42, 30.56], [-6.04, -2.43, 30.46], [-10.77, -8.49, 30.17], [-2.53, -0.11, 29.76]], "relaxed_positions_A": [[-5.16, -0.48, 7.41], [-7.21, -2.34, 7.72], [-5.16, -0.03, 10.12], [-7.21, -2.8, 10.42], [-5.14, -1.74, 13.18], [-7.2, -4.52, 13.51], [-5.14, -2.22, 15.9], [-7.2, -4.04, 16.24], [-5.14, -0.56, 18.92], [-7.2, -2.39, 19.26], [-5.14, -0.09, 21.65], [-7.2, -2.87, 21.98], [-5.11, -1.19, 24.27], [-7.13, -4.52, 24.97], [-2.47, -3.88, 28.56], [-5.06, -3.3, 26.46], [-1.04, -0.48, 7.41], [-3.1, -2.34, 7.72], [-1.05, -0.03, 10.12], [-3.1, -2.8, 10.42], [-1.03, -1.74, 13.18], [-3.08, -4.52, 13.51], [-1.03, -2.22, 15.9], [-3.08, -4.04, 16.24], [-1.03, -0.56, 18.92], [-3.08, -2.39, 19.26], [-1.03, -0.09, 21.65], [-3.08, -2.87, 21.98], [-0.97, -1.47, 25.33], [-3.13, -4.58, 24.95], [-6.67, -4.24, 28.65], [-9.33, -6.89, 27.9], [-5.16, -5.09, 7.41], [-7.21, -6.95, 7.72], [-5.16, -4.64, 10.12], [-7.21, -7.41, 10.42], [-5.14, -6.35, 13.18], [-7.2, -9.13, 13.51], [-5.14, -6.82, 15.9], [-7.2, -8.65, 16.24], [-5.14, -5.17, 18.92], [-7.2, -7.0, 19.26], [-5.14, -4.7, 21.65], [-7.2, -7.48, 21.98], [-5.16, -6.2, 24.16], [-7.17, -8.89, 24.98], [-3.79, -6.74, 28.51], [-0.6, -1.14, 28.33], [-9.27, -5.09, 7.41], [-3.1, -6.95, 7.72], [-9.27, -4.64, 10.12], [-11.33, -7.41, 10.42], [-9.25, -6.35, 13.18], [-11.31, -9.13, 13.51], [-9.25, -6.82, 15.9], [-11.31, -8.65, 16.24], [-9.25, -5.17, 18.92], [-11.31, -7.0, 19.26], [-9.25, -4.7, 21.65], [-11.31, -7.48, 21.98], [-9.23, -6.45, 24.98], [-11.26, -8.88, 25.04], [-6.66, -7.58, 28.27], [-4.74, -0.72, 28.45], [-6.45, -7.76, 40.63], [-8.38, -3.95, 40.25], [-0.82, -0.6, 39.97], [-5.77, -5.22, 39.92], [-8.45, -6.62, 39.59], [-2.25, -2.71, 39.59], [-8.49, -2.43, 38.25], [-6.39, -7.8, 38.07], [-7.06, -4.58, 37.69], [-9.9, -4.52, 37.63], [-4.39, -5.88, 37.3], [-8.5, -6.68, 37.06], [-6.47, -6.35, 35.87], [-8.53, -2.52, 35.66], [-3.02, -3.87, 35.33], [-5.84, -3.84, 35.23], [-8.58, -5.22, 34.88], [-4.45, -5.99, 34.66], [-8.6, -1.04, 33.54], [-6.55, -6.43, 33.23], [-7.2, -3.2, 32.9], [-1.82, -3.15, 32.82], [-4.53, -4.54, 32.43], [-8.62, -5.32, 32.26], [-6.59, -5.04, 30.99], [-8.68, -1.12, 31.06], [-5.32, -7.23, 30.5], [-8.16, -7.13, 30.46], [-8.71, -3.8, 30.25], [-4.56, -4.66, 29.71], [-4.39, -3.15, 40.63], [-10.44, -8.56, 40.25], [-2.88, -5.21, 39.97], [-3.71, -0.61, 39.92], [-6.4, -2.01, 39.59], [-4.3, -7.31, 39.59], [-10.55, -7.04, 38.25], [-4.34, -3.19, 38.07], [-9.12, -9.19, 37.69], [-11.95, -9.13, 37.63], [-2.33, -1.27, 37.3], [-6.44, -2.08, 37.06], [-4.41, -1.74, 35.87], [-10.58, -7.13, 35.66], [-5.08, -8.48, 35.33], [-7.9, -8.45, 35.23], [-6.5, -0.61, 34.91], [-2.4, -1.38, 34.68], [-10.67, -5.65, 33.43], [-4.5, -1.86, 33.26], [-9.28, -7.79, 32.94], [-3.89, -7.76, 32.8], [-6.63, -9.13, 32.5], [-6.57, -0.68, 32.31], [-4.59, -0.35, 31.09], [-10.72, -5.69, 30.79], [-3.22, -2.43, 30.56], [-6.07, -2.45, 30.44], [-10.79, -8.46, 30.16], [-2.56, -0.11, 29.77]], "largest_force_eV_per_A": 0.043}, "notes_on_the_results": {"warnings": ["The Fermi level has reached r²SCAN's own conduction band, whose carriers hold it back, so the barriers are less sure. The edges are read just behind the relaxed atoms.", "The joined cell has rearranged, moving an atom of Se in SnSe by 3.5 Å, and another search could end elsewhere.", "The crystals have begun to react or mix, and the values include that. These atoms have lost at least half of their shortest bonds to their own crystal, and are bonded to the other: 2 Se of SnSe (from Sn to Ni) and 1 Sn of SnSe (from Se to Ni)."]}, "run_times": ["structure search with the learned potential PET-MAD and D3 (124 atoms): 264 s on 16 vCPUs (Intel Xeon).", "r²SCAN+rVV10 potentials and edges of a bulk crystal in our DFT code (8 atoms): 18 s on 16 vCPUs (AMD EPYC).", "HSE06 band edges of a bulk crystal in our DFT code (8 atoms): 15 s on 16 vCPUs (AMD EPYC).", "r²SCAN+rVV10 relaxation of a slab in our DFT code, 7 runs (60 to 124 atoms): 91 to 443 s each on 16 vCPUs (Intel Xeon).", "r²SCAN+rVV10 single point of a slab in our DFT code, 7 runs (60 to 124 atoms): 77 to 917 s each on 16 vCPUs (Intel Xeon)."]}